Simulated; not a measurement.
{"material": "Fm-3m HoN(100) on P4/nmm SnO(001)", "family": "junctions of semiconductors and insulators", "design": {"substrate": "SnO", "film": "HoN", "fit": 1}, "method": "One abrupt interface between two stoichiometric slabs in vacuum, at 0 K, with the film strained to the substrate. Indices are on the axes of each space group's standard setting. Each crystal was relaxed beforehand in r²SCAN+rVV10 in VASP. The learned potential PET-MAD ranked its faces and endings, and with D3 chose the arrangement, and but for magnetic metals and some other magnets set the film's thinning and inner displacements and each slab's far face, which DFT holds as they are. r²SCAN+rVV10 in our DFT code (PAW, 480 eV, dipole correction) relaxed up to 6 Å on each side of the interface, and the same atoms of each slab alone, for up to three pairs of endings. The values are those of the pair with the highest work of separation less the cost of its two cuts, which is the potential's less what the bare slabs gain in DFT. Band edges are those of the unstrained bulk crystals in HSE06, plus any spin–orbit shift from r²SCAN in VASP, lined up by the atoms' potentials in each slab's middle, and followed to the interface along any field there.", "check_against_measurements": {"summary": "The valence offsets were compared with published measurements on 103 pairs, whatever face was measured, and the conduction offsets on 40, many of them derived from measured gaps. They were 0.91 and 0.93 eV off (root mean square). Half of the valence offsets were within 0.38 eV, but 19 missed by over 1 eV, and the worst by 3.9 eV. Sorted afterwards, those with a face that is said to be made neutral by a partly filled plane, or with a warning of a field, did no better than predicting no change, and those with a gap of over 6 eV were about 1.2 eV off. The work and the dipole are unchecked. About a fifth of the library was added after this comparison: most of its magnets, ordered alloys and semimetals, every crystal of over 24 atoms, and those with Pr, Nd or a noble gas.", "properties": {"valence offset": {"bar": "missed, with a mean error in a change of 0.92 eV, against a bar of 0.35 and 1.76 for predicting no change", "least_change_taken_as_resolved": "0.95 eV"}, "conduction offset": {"bar": "missed, with a mean error in a change of 0.70 eV, against a bar of 0.35 and 1.42 for predicting no change", "least_change_taken_as_resolved": "0.95 eV"}}}, "known_limit": "Where our DFT code holds a lanthanide's 4f shell in the core, it uses pslibrary's PAW files with an added f projector. That projector was set by agreement with VASP, so a repeat in VASP isn't wholly independent.", "warnings": ["The 4f electrons of Ho are held in the core, as for a trivalent atom, by pslibrary's PAW files with an added f projector that was set by agreement with VASP.", "Nothing tests how far the two crystals would react in time, or whether this interface could be grown. Other faces, endings or oxygen contents can give very different values."], "caution": "Some of these results are doubtful; see the notes after them.", "substrate": {"formula": "SnO", "space_group": "P4/nmm", "lattice_lengths_A": [3.797, 3.797, 4.771], "face": "(001)", "cells_in_the_ending": 1, "outer_planes_before_relaxing": "Sn, O₂ at 1.2 Å, Sn at 2.3 Å", "on_the_relaxed_bare_face": "each element's outermost atom lies at a depth of 0.0 Å for Sn and 1.2 Å for O", "hse06_gap_eV": 0.24, "r2scan_rvv10_gap_without_spin_orbit_coupling_eV": -0.01, "spin_orbit_coupling_included": true, "bare_ionisation_energy_eV": 4.37, "bare_electron_affinity_eV": 4.12}, "film": {"formula": "HoN", "space_group": "Fm-3m", "lattice_lengths_A": [4.844, 4.844, 4.844], "face": "(100)", "cells_in_the_ending": 1, "outer_planes_before_relaxing": "HoN, HoN at 2.4 Å", "on_the_relaxed_bare_face": "each element's outermost atom lies at a depth of 0.0 Å for Ho and 0.0 Å for N", "note": "The lattice lengths are the unstrained crystal's, and the bare levels the strained film's.", "hse06_gap_eV": 0.83, "r2scan_rvv10_gap_without_spin_orbit_coupling_eV": 0.37, "spin_orbit_coupling_included": true, "bare_ionisation_energy_eV": 3.78, "bare_electron_affinity_eV": 2.95}, "fit": "5 cells of HoN(100) on 4 of SnO(001), with [031] along [100], in 57.7 Å² and 180 atoms; the film is strained by −0.9% and −0.9% in the plane and +0.5% along its normal", "values": {"valence_offset_eV": 0.16, "conduction_offset_eV": 0.75, "work_of_separation_J_per_m2": 0.43, "shortest_distance_across_A": 3.54, "interface_dipole_eV": -0.43, "alignment": "staggered (type II), with the lower conduction edge in SnO and the higher valence edge in HoN"}, "standard_errors": {"valence_offset_eV": 0.2, "conduction_offset_eV": 0.2, "interface_dipole_eV": 0.2}, "definitions": {"valence_offset_eV": "The film's valence edge less the substrate's.", "conduction_offset_eV": "The film's conduction edge less the substrate's.", "work_of_separation_J_per_m2": "The energy to part the interface into two relaxed slabs, with the film still strained.", "shortest_distance_across_A": "The shortest distance between an atom of the substrate and one of the film.", "interface_dipole_eV": "How far joining raises the film's levels against the substrate's, from where a common vacuum level puts them.", "standard_errors": "Rough allowances for tied endings, a field in a slab, charge in r²SCAN's bands or a semimetal's gap on the k-mesh. They aren't statistical, and leave out the method's own error."}, "search": ["the learned potential PET-MAD, with D3's dispersion, relaxed 32 placings, and has a work of separation of 0.62 J/m² for this one", "SnO ends, before relaxing and in one cell of its face, in Sn, O₂ at 1.2 Å, Sn at 2.3 Å", "HoN ends, before relaxing and in one cell of its face, in HoN, HoN at 2.4 Å", "the potential has no spin, and was given Y in place of Ho"], "other_endings": [], "bonding": "shortest distance across 3.54 Å (Ho–Sn, the film's atom first); contacts within 1.17 times their covalent radii and 0.7 Å of both atoms' shortest: Ho–Sn 6.9 per nm² at 3.54–3.56 Å", "structure": {"cell_A": [[7.594, 0.0, 0.0], [0.0, 7.594, 0.0], [0.0, 0.0, 60.48]], "symbols": "Sn O O Sn Sn O O Sn Sn O O Sn Sn O O Sn Sn O O Sn Sn O O Sn Sn O O Sn Sn O O Sn Sn O O Sn Sn O O Sn Sn O O Sn Sn O O Sn Sn O O Sn Sn O O Sn Sn O O Sn Sn O O Sn Sn O O Sn Sn O O Sn Sn O O Sn Sn O O Sn Ho N Ho N Ho N Ho N Ho N Ho N Ho N Ho N Ho N Ho N Ho N Ho N Ho N Ho N Ho N Ho N Ho N Ho N Ho N Ho N Ho N Ho N Ho N Ho N Ho N Ho N Ho N Ho N Ho N Ho N Ho N Ho N Ho N Ho N Ho N Ho N Ho N Ho N Ho N Ho N Ho N Ho N Ho N Ho N Ho N Ho N Ho N Ho N Ho N Ho N", "substrate_atoms": 80, "positions_from_the_learned_potential_A": [[7.59, 1.9, 6.75], [7.59, 0.0, 7.91], [1.89, 1.9, 7.91], [1.89, 0.0, 9.07], [0.0, 1.9, 11.66], [0.0, 0.0, 12.81], [1.9, 1.9, 12.81], [1.9, 0.0, 13.96], [0.0, 1.9, 16.43], [0.0, 0.0, 17.58], [1.9, 1.9, 17.58], [1.9, 0.0, 18.73], [0.0, 1.9, 21.2], [0.0, 0.0, 22.35], [1.9, 1.9, 22.35], [1.9, 0.0, 23.5], [0.0, 1.89, 26.01], [0.03, 0.0, 27.19], [1.9, 1.92, 27.19], [1.9, 0.04, 28.35], [7.59, 5.7, 6.75], [7.59, 3.8, 7.91], [1.89, 5.7, 7.91], [1.89, 3.8, 9.07], [0.0, 5.7, 11.66], [0.0, 3.8, 12.81], [1.9, 5.7, 12.81], [1.9, 3.8, 13.96], [0.0, 5.7, 16.43], [0.0, 3.8, 17.58], [1.9, 5.7, 17.58], [1.9, 3.8, 18.73], [0.0, 5.7, 21.2], [0.0, 3.8, 22.35], [1.9, 5.7, 22.35], [1.9, 3.8, 23.5], [0.0, 5.69, 26.05], [7.58, 3.79, 27.19], [1.9, 5.7, 27.26], [1.86, 3.79, 28.35], [3.79, 1.9, 6.75], [3.79, 0.0, 7.91], [5.69, 1.9, 7.91], [5.69, 0.0, 9.07], [3.8, 1.9, 11.66], [3.8, 0.0, 12.81], [5.7, 1.9, 12.81], [5.7, 0.0, 13.96], [3.8, 1.9, 16.43], [3.8, 0.0, 17.58], [5.7, 1.9, 17.58], [5.7, 0.0, 18.73], [3.8, 1.9, 21.2], [3.8, 0.0, 22.35], [5.7, 1.9, 22.35], [5.7, 0.0, 23.5], [3.8, 1.89, 26.05], [3.81, 0.0, 27.26], [5.71, 1.87, 27.19], [5.74, 7.59, 28.35], [3.79, 5.7, 6.75], [3.79, 3.8, 7.91], [5.69, 5.7, 7.91], [5.69, 3.8, 9.07], [3.8, 5.7, 11.66], [3.8, 3.8, 12.81], [5.7, 5.7, 12.81], [5.7, 3.8, 13.96], [3.8, 5.7, 16.43], [3.8, 3.8, 17.58], [5.7, 5.7, 17.58], [5.7, 3.8, 18.73], [3.8, 5.7, 21.2], [3.8, 3.8, 22.35], [5.7, 5.7, 22.35], [5.7, 3.8, 23.5], [3.8, 5.69, 26.09], [3.79, 3.79, 27.26], [5.71, 5.68, 27.26], [5.7, 3.75, 28.35], [3.05, 3.43, 53.73], [5.33, 2.67, 53.68], [3.81, 5.71, 51.32], [3.05, 3.43, 51.34], [3.05, 3.43, 48.84], [3.81, 5.71, 48.84], [3.81, 5.71, 46.41], [3.05, 3.43, 46.41], [3.05, 3.43, 43.97], [5.33, 2.68, 43.97], [3.81, 5.71, 41.54], [3.05, 3.43, 41.54], [3.05, 3.43, 39.1], [3.81, 5.71, 39.1], [3.81, 5.71, 36.67], [3.05, 3.43, 36.67], [3.05, 3.43, 34.18], [3.81, 5.71, 34.18], [3.81, 5.71, 31.79], [3.07, 3.43, 31.86], [4.57, 0.39, 53.73], [6.85, 7.23, 53.68], [5.33, 2.67, 51.32], [4.57, 0.4, 51.34], [4.57, 0.4, 48.84], [5.33, 2.68, 48.84], [5.33, 2.68, 46.41], [4.57, 0.4, 46.41], [4.57, 0.4, 43.97], [6.85, 7.23, 43.97], [5.33, 2.68, 41.54], [4.57, 0.4, 41.54], [4.57, 0.4, 39.1], [5.33, 2.68, 39.1], [5.33, 2.68, 36.67], [4.57, 0.4, 36.67], [4.57, 0.4, 34.18], [5.33, 2.68, 34.18], [5.33, 2.68, 31.74], [4.55, 0.4, 31.85], [0.01, 1.91, 53.73], [2.29, 1.15, 53.68], [0.77, 4.19, 51.32], [0.01, 1.92, 51.34], [0.01, 1.92, 48.84], [0.77, 4.19, 48.84], [0.77, 4.19, 46.41], [0.01, 1.92, 46.41], [0.01, 1.92, 43.97], [2.29, 1.16, 43.97], [0.77, 4.19, 41.54], [0.01, 1.92, 41.54], [0.01, 1.92, 39.1], [0.77, 4.19, 39.1], [0.77, 4.19, 36.67], [0.01, 1.92, 36.67], [0.01, 1.91, 34.17], [0.78, 4.19, 34.18], [0.78, 4.19, 31.73], [0.01, 1.91, 31.83], [1.53, 6.47, 53.73], [3.81, 5.71, 53.68], [2.29, 1.15, 51.32], [1.53, 6.47, 51.34], [1.53, 6.47, 48.84], [2.29, 1.16, 48.84], [2.29, 1.16, 46.41], [1.53, 6.47, 46.41], [1.53, 6.47, 43.97], [3.81, 5.71, 43.97], [2.29, 1.16, 41.54], [1.53, 6.47, 41.54], [1.53, 6.47, 39.1], [2.29, 1.16, 39.1], [2.29, 1.16, 36.67], [1.53, 6.47, 36.67], [1.53, 6.47, 34.18], [2.29, 1.15, 34.18], [2.29, 1.14, 31.74], [1.53, 6.45, 31.86], [6.09, 4.95, 53.73], [0.77, 4.19, 53.68], [6.85, 7.23, 51.32], [6.09, 4.95, 51.34], [6.09, 4.95, 48.84], [6.85, 7.23, 48.84], [6.85, 7.23, 46.41], [6.09, 4.95, 46.41], [6.09, 4.95, 43.97], [0.77, 4.19, 43.97], [6.85, 7.23, 41.54], [6.09, 4.95, 41.54], [6.09, 4.95, 39.1], [6.85, 7.23, 39.1], [6.85, 7.23, 36.67], [6.09, 4.95, 36.67], [6.1, 4.95, 34.18], [6.85, 7.24, 34.18], [6.84, 7.23, 31.74], [6.1, 4.97, 31.85]], "relaxed_positions_A": [[7.59, 1.9, 6.75], [7.59, 0.0, 7.91], [1.89, 1.9, 7.91], [1.89, 0.0, 9.07], [0.0, 1.9, 11.66], [0.0, 0.0, 12.81], [1.9, 1.9, 12.81], [1.9, 0.0, 13.96], [0.0, 1.9, 16.43], [0.0, 0.0, 17.58], [1.9, 1.9, 17.58], [1.9, 0.0, 18.73], [0.0, 1.9, 21.2], [0.0, 0.0, 22.35], [1.9, 1.9, 22.35], [1.9, 0.0, 23.5], [0.0, 1.9, 26.01], [0.03, 0.0, 27.17], [1.89, 1.92, 27.17], [1.9, 0.04, 28.36], [7.59, 5.7, 6.75], [7.59, 3.8, 7.91], [1.89, 5.7, 7.91], [1.89, 3.8, 9.07], [0.0, 5.7, 11.66], [0.0, 3.8, 12.81], [1.9, 5.7, 12.81], [1.9, 3.8, 13.96], [0.0, 5.7, 16.43], [0.0, 3.8, 17.58], [1.9, 5.7, 17.58], [1.9, 3.8, 18.73], [0.0, 5.7, 21.2], [0.0, 3.8, 22.35], [1.9, 5.7, 22.35], [1.9, 3.8, 23.5], [0.0, 5.69, 26.05], [7.57, 3.79, 27.17], [1.9, 5.71, 27.25], [1.85, 3.79, 28.36], [3.79, 1.9, 6.75], [3.79, 0.0, 7.91], [5.69, 1.9, 7.91], [5.69, 0.0, 9.07], [3.8, 1.9, 11.66], [3.8, 0.0, 12.81], [5.7, 1.9, 12.81], [5.7, 0.0, 13.96], [3.8, 1.9, 16.43], [3.8, 0.0, 17.58], [5.7, 1.9, 17.58], [5.7, 0.0, 18.73], [3.8, 1.9, 21.2], [3.8, 0.0, 22.35], [5.7, 1.9, 22.35], [5.7, 0.0, 23.5], [3.8, 1.9, 26.05], [3.82, 0.0, 27.25], [5.71, 1.87, 27.17], [5.75, 7.6, 28.36], [3.79, 5.7, 6.75], [3.79, 3.8, 7.91], [5.69, 5.7, 7.91], [5.69, 3.8, 9.07], [3.8, 5.7, 11.66], [3.8, 3.8, 12.81], [5.7, 5.7, 12.81], [5.7, 3.8, 13.96], [3.8, 5.7, 16.43], [3.8, 3.8, 17.58], [5.7, 5.7, 17.58], [5.7, 3.8, 18.73], [3.8, 5.7, 21.2], [3.8, 3.8, 22.35], [5.7, 5.7, 22.35], [5.7, 3.8, 23.5], [3.8, 5.69, 26.1], [3.78, 3.79, 27.25], [5.71, 5.67, 27.25], [5.71, 3.75, 28.36], [3.05, 3.43, 53.6], [5.33, 2.67, 53.56], [3.81, 5.71, 51.2], [3.05, 3.43, 51.21], [3.05, 3.43, 48.72], [3.81, 5.71, 48.72], [3.81, 5.71, 46.28], [3.05, 3.43, 46.28], [3.05, 3.43, 43.85], [5.33, 2.67, 43.85], [3.81, 5.71, 41.41], [3.05, 3.43, 41.41], [3.05, 3.43, 38.98], [3.81, 5.71, 38.98], [3.81, 5.71, 36.54], [3.05, 3.43, 36.54], [3.05, 3.42, 34.12], [3.81, 5.71, 34.1], [3.81, 5.71, 31.77], [3.07, 3.42, 31.8], [4.57, 0.39, 53.6], [6.85, 7.22, 53.56], [5.33, 2.67, 51.2], [4.57, 0.39, 51.21], [4.57, 0.39, 48.72], [5.33, 2.67, 48.72], [5.33, 2.67, 46.28], [4.57, 0.39, 46.28], [4.57, 0.39, 43.85], [6.85, 7.23, 43.85], [5.33, 2.67, 41.41], [4.57, 0.39, 41.41], [4.57, 0.39, 38.98], [5.33, 2.67, 38.98], [5.33, 2.67, 36.54], [4.57, 0.39, 36.54], [4.57, 0.4, 34.12], [5.33, 2.67, 34.1], [5.33, 2.69, 31.72], [4.55, 0.4, 31.8], [0.01, 1.91, 53.6], [2.29, 1.15, 53.56], [0.77, 4.19, 51.2], [0.01, 1.91, 51.21], [0.01, 1.91, 48.72], [0.77, 4.19, 48.72], [0.77, 4.19, 46.28], [0.01, 1.91, 46.28], [0.01, 1.91, 43.85], [2.29, 1.15, 43.85], [0.77, 4.19, 41.41], [0.01, 1.91, 41.41], [0.01, 1.91, 38.98], [0.77, 4.19, 38.98], [0.77, 4.19, 36.54], [0.01, 1.91, 36.54], [0.01, 1.91, 34.11], [0.77, 4.19, 34.1], [0.79, 4.19, 31.72], [0.01, 1.91, 31.78], [1.53, 6.46, 53.6], [3.81, 5.7, 53.56], [2.29, 1.15, 51.2], [1.53, 6.47, 51.21], [1.53, 6.47, 48.72], [2.29, 1.15, 48.72], [2.29, 1.15, 46.28], [1.53, 6.47, 46.28], [1.53, 6.47, 43.85], [3.81, 5.71, 43.85], [2.29, 1.15, 41.41], [1.53, 6.47, 41.41], [1.53, 6.47, 38.98], [2.29, 1.15, 38.98], [2.29, 1.15, 36.54], [1.53, 6.47, 36.54], [1.52, 6.47, 34.12], [2.29, 1.15, 34.1], [2.29, 1.14, 31.72], [1.53, 6.44, 31.8], [6.09, 4.94, 53.6], [0.77, 4.19, 53.56], [6.85, 7.22, 51.2], [6.09, 4.95, 51.21], [6.09, 4.95, 48.72], [6.85, 7.23, 48.72], [6.85, 7.23, 46.28], [6.09, 4.95, 46.28], [6.09, 4.95, 43.85], [0.77, 4.19, 43.85], [6.85, 7.23, 41.41], [6.09, 4.95, 41.41], [6.09, 4.95, 38.98], [6.85, 7.23, 38.98], [6.85, 7.23, 36.54], [6.09, 4.95, 36.54], [6.1, 4.95, 34.12], [6.85, 7.23, 34.1], [6.83, 7.23, 31.72], [6.09, 4.97, 31.8]], "largest_force_eV_per_A": 0.06}, "notes_on_the_results": {"warnings": ["r²SCAN all but closes SnO's gap, so its edges are less sure.", "In r²SCAN's narrower gaps the two crystals' bands overlap, so charge that passes between them may make the offsets too small."]}, "run_times": ["structure search with the learned potential PET-MAD and D3 (180 atoms): 300 s on 16 vCPUs (AMD EPYC).", "r²SCAN+rVV10 potentials and edges of a bulk crystal in our DFT code, 2 runs (2 to 4 atoms): 5 to 7 s each on 16 vCPUs (AMD EPYC, Intel Xeon).", "HSE06 band edges of a bulk crystal in our DFT code (4 atoms): 8 s on 16 vCPUs (AMD EPYC).", "HSE06 band edges of a bulk crystal in our DFT code (2 atoms): 7 s on 16 vCPUs (AMD EPYC).", "r²SCAN+rVV10 relaxation of a slab in our DFT code, 3 runs (80 to 180 atoms): 84 to 465 s each on 16 vCPUs (Intel Xeon).", "r²SCAN+rVV10 single point of a slab in our DFT code, 3 runs (80 to 180 atoms): 80 to 963 s each on 16 vCPUs (Intel Xeon)."]}